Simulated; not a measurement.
{"subject": "Segregation of B to the Σ7 (111) twist boundary of Cu (fcc)", "series": ["Guests at the Σ7 (111) twist boundary of Cu (fcc), in which the guest changes", "B at the grain boundaries of Cu (fcc), in which the boundary changes", "B at the Σ7 (111) twist boundary of fcc metals, in which the host changes"], "method": "Plane-wave PAW r²SCAN, at a cutoff of 450 eV, with no spin–orbit coupling, zero-point energy or entropy. The periodic cell has 273 sites and one guest for every 1.16 nm² of the boundary, 11.6 Å from its images. Its size is fixed, and its second boundary, whose atoms are held, is 14.6 Å away. The learned potential PET-MAD proposed forms at the boundary from 104 starts. r²SCAN relaxed 8 of those forms, mostly the likeliest to be lowest. The perfect crystal, in a cell of 108 sites, was searched likewise. The starts had the guest both on sites and in holes, and an atom that it replaces goes to the perfect crystal. The boundary has more symmetry than the whole cell, so some of the forms that were relaxed may be near copies. Only the lowest of any that match is listed. A guest beside a vacancy wasn't tried, and a large one may lie lower there. Relaxations ran to 0.015 eV/Å, looser than the program's default, on 4 k-points with a Gaussian smearing of 0.25 eV. Each energy is a single point on 20 k-points, at a smearing of 0.15 eV, with a search for lower electronic states, extrapolated to no smearing. In those the program solves a few k-points and interpolates to the rest, which isn't its default, and the search's trials take a coarser mesh. The other cells' meshes are about as dense. The other methods are such single points on r²SCAN's lowest structures, scaled to their own volume of Cu: PBEsol (360 eV, lengths × 0.9964) and RPBE (360 eV, lengths × 1.0269). Neighbours are an element's atoms up to 1.25 times as far as its nearest. A segregation energy is a form's energy less that of the guest's lowest form in the perfect crystal, so a negative one means that the boundary binds it. Whether the guest would dissolve or precipitate isn't tested.", "known_errors": "In our tests on 14 cases in metals, twice the area moved the lowest segregation energy by 0.04 eV on average (6% of the mean size, and at most 0.20 eV), and the change in the work of separation by 0.05 eV on average (5% of the mean size, and at most 0.39 eV). Harder searches on other potentials found a form over 0.05 eV lower, in the bulk or at the boundary, in none of 40 random cases, and on the faces in 1 of 40.", "lab_check": "This sort missed its lab check, of segregation energies in metals. Differences between guests' enthalpies in one metal were off by 0.43 eV, or 139% of their measured size. The median of three of our higher-energy boundaries stood for a polycrystal. Ours is the lowest site's energy at 0 K, while a measurement is made hot, and averages over many sites.", "clean_boundary": {"method": "r²SCAN", "crystal": "fcc", "sigma": 7, "disorientation_deg": 38.21, "energy_J_m2": 0.41, "excess_volume_A": 0.11, "work_of_separation_J_m2": 2.73, "roomiest_hole_radius_A": 1.83, "roomiest_hole_radius_in_the_bulk_A": 1.79, "repeat_in_coincidence_cells": 1, "found_by": "A search of 3,445 trials on interatomic potentials, ranked by the learned PET-MAD, varied the grains' slide, the boundary's number of atoms and its repeat, at the crystal's composition. r²SCAN relaxed the lowest candidates, and this is the lowest of those that ended soundly, or the simplest that ties with it. Another form lies within 3% of its energy."}, "in_the_perfect_crystal": [{"form": "interstitial", "r²SCAN": {"nearest_site_of_the_clean_cell_A": 1.79, "guest_to_neighbours_A": {"Cu": [1.94, 1.94, 1.94, 1.94, 1.94, 1.94]}, "guest_Voronoi_volume_A3": 7.3, "largest_move_of_the_host_A": 0.15, "guest_Bader_charge_e": -0.25}}, {"form": "in place of Cu", "r²SCAN": {"site_without_the_guest": {"neighbours": "12 Cu at a mean 2.53 Å", "Voronoi_volume_A3": 11.4}, "guest_to_neighbours_A": {"Cu": [2.45, 2.45, 2.45, 2.46, 2.46, 2.46, 2.47, 2.47, 2.47, 2.47, 2.47, 2.48]}, "guest_Voronoi_volume_A3": 10.6, "largest_move_of_the_host_A": 0.07, "guest_Bader_charge_e": -0.37, "above_the_lowest_eV": 0.14}}], "at_the_boundary": [{"form": "interstitial, on the plane", "r²SCAN": {"nearest_site_of_the_clean_cell_A": 1.81, "guest_to_neighbours_A": {"Cu": [1.97, 1.97, 1.97, 1.97, 1.98, 1.98]}, "guest_Voronoi_volume_A3": 8.0, "largest_move_of_the_host_A": 0.17, "guest_Bader_charge_e": -0.22, "segregation_energy_eV": -0.59}}, {"form": "in place of Cu, 1.1 Å from the plane (the roomiest site)", "r²SCAN": {"site_without_the_guest": {"neighbours": "10 Cu at a mean 2.51 Å", "Voronoi_volume_A3": 11.9}, "guest_off_that_site_A": 0.48, "guest_to_neighbours_A": {"Cu": [2.05, 2.12, 2.13, 2.2, 2.34, 2.36, 2.45, 2.48]}, "guest_Voronoi_volume_A3": 9.4, "largest_move_of_the_host_A": 0.66, "guest_Bader_charge_e": -0.33, "segregation_energy_eV": -0.52}}, {"form": "interstitial, on the plane", "r²SCAN": {"nearest_site_of_the_clean_cell_A": 1.58, "guest_to_neighbours_A": {"Cu": [1.92, 1.94, 1.94, 2.0, 2.09, 2.22, 2.28]}, "guest_Voronoi_volume_A3": 7.8, "largest_move_of_the_host_A": 0.35, "guest_Bader_charge_e": -0.26, "segregation_energy_eV": -0.46}}, {"form": "interstitial, on the plane", "r²SCAN": {"nearest_site_of_the_clean_cell_A": 1.65, "guest_to_neighbours_A": {"Cu": [1.93, 1.94, 1.95, 1.96, 2.17, 2.25, 2.29]}, "guest_Voronoi_volume_A3": 7.7, "largest_move_of_the_host_A": 0.29, "guest_Bader_charge_e": -0.26, "segregation_energy_eV": -0.43}}, {"form": "in place of Cu, 3.1 Å from the plane (the tightest site)", "r²SCAN": {"site_without_the_guest": {"neighbours": "12 Cu at a mean 2.53 Å", "Voronoi_volume_A3": 11.4}, "guest_to_neighbours_A": {"Cu": [2.36, 2.38, 2.38, 2.44, 2.44, 2.44, 2.49, 2.49, 2.5, 2.54, 2.55, 2.57]}, "guest_Voronoi_volume_A3": 10.5, "largest_move_of_the_host_A": 0.08, "guest_Bader_charge_e": -0.37, "segregation_energy_eV": 0.11}}], "lowest_form": {"segregation_energy_eV": {"r²SCAN": -0.59, "PBEsol": -0.61, "RPBE": -0.48}, "agreement": "The methods agree on the sign. In r²SCAN, PBEsol and RPBE the boundary binds the guest. They span 0.13 eV, or 21% of the largest."}, "cohesion": {"method": "The cell is parted at the weakest cut that was found for the clean boundary (others may be as weak) by 13 Å of vacuum, with a dipole correction, and relaxed. The change in the work of separation is the guest's energy on the faces less that in its lowest form at the boundary (Rice and Wang's measure), so a positive one strengthens it and a negative one embrittles it. This is ideal brittle parting, with no plasticity, and it matters only as far as the guest gathers there. r²SCAN relaxed 7 of the potential's forms on the faces.", "lab_check": "This sort passed its lab check, of the sign of a guest's effect on cohesion in metals. Most of those measurements are loose, and the size of the change is unchecked.", "with_the_guest_in_its_lowest_form_on_or_just_under_either_face": {"form": "added, 0.5 Å beneath the outermost plane of a face", "r²SCAN": {"guest_to_neighbours_A": {"Cu": [1.9, 2.03, 2.06, 2.07, 2.08]}, "guest_Voronoi_volume_A3": 8.7, "largest_move_of_the_host_A": 1.1, "guest_Bader_charge_e": -0.24, "change_in_work_function_eV": -0.12, "segregation_energy_eV": -0.34}, "change_in_work_of_separation_eV_per_guest": {"r²SCAN": 0.25, "PBEsol": 0.27, "RPBE": 0.28}, "at_this_coverage": {"r²SCAN": {"J_m2": 0.03, "percent_of_the_clean_work": 1.3}}, "agreement": "The methods agree on the sign. In r²SCAN, PBEsol and RPBE it raises the work of separation of the boundary. They span 0.03 eV, or 11% of the largest."}, "with_the_guest_left_where_that_cut_finds_it": {"form": "added, 1.2 Å beyond the outermost plane of a face", "r²SCAN": {"guest_to_neighbours_A": {"Cu": [1.91, 1.91, 1.92]}, "largest_move_of_the_host_A": 0.1, "guest_Bader_charge_e": -0.06, "change_in_work_function_eV": 0.07, "segregation_energy_eV": 0.26}, "change_in_work_of_separation_eV_per_guest": {"r²SCAN": 0.86, "PBEsol": 0.96, "RPBE": 0.96}, "at_this_coverage": {"r²SCAN": {"J_m2": 0.12, "percent_of_the_clean_work": 4.3}}, "agreement": "The methods agree on the sign. In r²SCAN, PBEsol and RPBE it raises the work of this parting, which isn't the easiest. They span 0.10 eV, or 10% of the largest."}}, "structure": {"about": "The lowest form at the boundary, relaxed in r²SCAN, in Å, from the guest outwards. The boundary is normal to z.", "cell": [[10.034, 5.793, 0.0], [-10.034, 5.793, 0.0], [0.919, 1.847, 27.057]], "atoms": "B 0.00 0.00 0.00; Cu -1.05 1.13 -1.22; Cu -1.06 -1.13 1.21; Cu 1.52 -0.28 1.22; Cu 1.54 0.28 -1.20; Cu -0.48 -1.51 -1.18; Cu -0.49 1.51 1.18; Cu 0.91 -2.73 1.07; Cu 0.93 2.73 -1.08; Cu -2.86 -0.60 -1.07; Cu -2.88 0.60 1.07; Cu 1.93 2.24 1.08; Cu 1.94 -2.24 -1.08; Cu 0.46 -1.34 3.21; Cu 0.48 1.35 -3.21; Cu -1.43 -0.32 -3.20; Cu -1.45 0.33 3.20; Cu 0.97 -1.14 -3.20; Cu 0.95 1.16 3.20; Cu 3.36 -1.91 1.05; Cu 3.38 1.91 -1.05; Cu -3.37 1.92 -1.05; Cu -1.41 3.61 -1.08; Cu -1.43 -3.61 1.08; Cu -3.39 -1.92 1.05; Cu 3.85 0.62 1.07; Cu 0.00 -3.92 -1.05; Cu -0.02 3.92 1.05; Cu 3.87 -0.62 -1.06; Cu -2.44 -3.08 -1.07; Cu -2.46 3.08 1.07; Cu -1.94 2.21 -3.19; Cu -1.95 -2.20 3.19; Cu 2.90 -0.51 3.19; Cu 2.92 0.52 -3.19; Cu -0.96 -2.83 -3.18; Cu -0.98 2.84 3.17; Cu 2.38 -2.97 3.15; Cu 2.40 2.98 -3.14; Cu -0.01 -3.81 3.16; Cu 0.00 3.82 -3.15; Cu -3.80 0.53 -3.15; Cu -3.82 -0.52 3.15; Cu -3.33 -1.96 -3.15; Cu 3.33 1.97 3.16; Cu 3.34 -1.96 -3.15; Cu 1.42 -3.62 -3.14; Cu 1.41 3.63 3.15; Cu -3.35 1.97 3.16; Cu 0.01 -0.03 -5.25; Cu -0.01 0.05 5.25; Cu 0.49 -5.18 1.07; Cu 0.51 5.18 -1.06; Cu 4.24 3.08 1.07; Cu -4.75 -2.21 -1.07; Cu 4.25 -3.07 -1.07; Cu -4.76 2.21 1.07; Cu -5.25 0.30 -1.13; Cu -5.28 -0.30 1.14; Cu -0.48 2.45 -5.24; Cu -0.50 -2.44 5.24; Cu 1.91 -1.61 5.24; Cu -2.38 0.80 -5.23; Cu 1.92 1.62 -5.23; Cu -2.40 -0.78 5.24; Cu -1.90 -1.70 -5.23; Cu 2.40 -0.86 -5.23; Cu 2.38 0.87 5.24; Cu 0.48 -2.52 -5.23; Cu -1.92 1.71 5.23; Cu 0.46 2.54 5.23; Cu 5.68 -1.02 1.12; Cu 5.70 1.02 -1.12; Cu 4.77 -2.18 3.15; Cu -4.32 3.00 -3.15; Cu 4.79 2.19 -3.15; Cu -4.33 -2.99 3.16; Cu 5.25 0.33 3.17; Cu 5.27 -0.32 -3.17; Cu -0.46 -5.29 -3.15; Cu -0.48 5.30 3.15; Cu 6.25 1.45 1.13; Cu 6.27 -1.44 -1.12; Cu -5.72 -1.13 -3.16; Cu -5.73 1.14 3.17; Cu 1.42 -4.08 5.22; Cu 1.44 4.10 -5.22; Cu -4.29 -0.86 -5.22; Cu -2.87 3.29 -5.24; Cu -2.89 -3.27 5.24; Cu -4.31 0.87 5.22; Cu 2.87 -3.34 -5.22; Cu 4.30 -0.78 5.24; Cu 2.85 3.36 5.22; Cu 4.32 0.80 -5.23; Cu -1.42 -4.19 -5.23; Cu -1.44 4.20 5.23; Cu -6.22 1.35 -3.16; Cu -6.24 -1.34 3.17; Cu 3.81 -3.26 5.22; Cu -0.95 4.93 -5.22; Cu -4.77 1.62 -5.22; Cu -4.79 -1.61 5.22; Cu 4.76 1.70 5.23; Cu -3.81 -3.34 -5.22; Cu 4.78 -1.69 -5.22; Cu 0.97 -5.00 -5.21; Cu -3.83 3.35 5.23; Cu 0.95 5.02 5.22; Cu -7.10 -1.46 -1.11; Cu -7.12 1.46 1.12; Cu -0.95 1.07 -7.29; Cu 1.44 0.24 -7.30; Cu -0.47 -1.42 -7.29; Cu 1.42 -0.23 7.30; Cu -0.97 -1.05 7.31; Cu -0.49 1.44 7.30; Cu -7.69 1.01 -1.12; Cu 0.94 -2.71 7.30; Cu 0.97 2.73 -7.29; Cu -2.86 -0.59 -7.28; Cu -7.71 -1.01 1.12; Cu 1.92 -2.24 -7.29; Cu -2.88 0.61 7.29; Cu 1.89 2.26 7.30; Cu 7.14 -1.34 3.18; Cu 7.16 1.35 -3.17; Cu 8.10 -0.30 1.14; Cu 8.13 0.30 -1.14; Cu -1.43 3.55 -7.29; Cu -3.34 1.90 -7.29; Cu 3.34 -1.88 7.29; Cu -1.45 -3.53 7.30; Cu -3.36 -1.87 7.29; Cu 3.36 1.90 -7.29; Cu 3.81 0.61 7.29; Cu 3.83 -0.58 -7.29; Cu -2.38 -3.07 -7.29; Cu 0.01 -3.90 -7.28; Cu -2.40 3.09 7.30; Cu -0.01 3.92 7.29; Cu 7.64 1.14 3.18; Cu 7.65 -1.13 -3.17; Cu -6.68 -0.03 -5.22; Cu -6.20 -2.51 -5.21; Cu 6.68 0.05 5.24; Cu -6.70 0.05 5.23; Cu 6.70 -0.03 -5.23; Cu -8.11 -0.33 -3.16; Cu -8.13 0.34 3.16; Cu -5.25 0.24 -7.28; Cu -4.77 -2.24 -7.28; Cu -5.27 -0.23 7.29; Cu 4.31 -3.07 -7.28; Cu 4.28 3.09 7.29; Cu 2.40 -4.72 -7.28; Cu -4.79 2.26 7.29; Cu 2.38 4.74 7.29; Cu 5.73 -1.05 7.30; Cu 5.75 1.08 -7.29; Cu -1.42 -0.31 -9.34; Cu 0.49 1.35 -9.35; Cu -1.46 0.34 9.35; Cu 0.94 1.15 9.35; Cu 0.96 -1.14 -9.35; Cu 0.47 -1.33 9.37; Cu 6.19 1.43 7.29; Cu 6.21 -1.41 -7.29; Cu -1.90 2.17 -9.35; Cu 2.88 0.52 -9.35; Cu 2.85 -0.49 9.36; Cu -1.92 -2.14 9.37; Cu -0.94 -2.80 -9.35; Cu -0.95 2.83 9.34; Cu 2.39 -2.97 9.34; Cu 0.01 3.83 -9.35; Cu -0.03 -3.80 9.36; Cu 2.41 3.00 -9.34; Cu -3.82 0.52 -9.34; Cu -3.33 -1.96 -9.35; Cu 3.36 -1.96 -9.34; Cu -3.84 -0.49 9.36; Cu 1.45 -3.62 -9.35; Cu 3.32 1.99 9.36; Cu -3.37 2.00 9.36; Cu 1.43 3.66 9.37; Cu -7.16 -1.41 -7.28; Cu -7.18 1.43 7.28; Cu 9.07 0.88 5.23; Cu 5.23 0.34 9.35; Cu 4.77 -2.14 9.37; Cu 5.27 -0.31 -9.34; Cu 4.79 2.18 -9.35; Cu -2.85 -4.44 -9.35; Cu -0.47 -5.28 -9.34; Cu -2.87 4.46 9.37; Cu -0.49 5.31 9.36; Cu 8.11 -0.22 7.30; Cu 8.13 0.24 -7.29; Cu -5.72 -1.14 -9.34; Cu -5.75 1.15 9.34; Cu -6.20 1.35 -9.34; Cu -6.22 -1.33 9.36; Cu 5.73 2.83 9.34; Cu 5.75 -2.80 -9.34; Cu -0.07 0.03 11.39; Cu 0.01 -0.02 -11.40; Cu -1.92 1.79 11.37; Cu -2.39 0.79 -11.39; Cu -1.89 -1.69 -11.39; Cu 0.52 2.50 11.39; Cu 1.92 1.62 -11.41; Cu -0.46 2.47 -11.42; Cu 2.39 -0.86 -11.41; Cu 0.50 -2.53 -11.42; Cu -2.43 -0.73 11.43; Cu 1.95 -1.59 11.44; Cu 2.36 0.88 11.44; Cu -0.49 -2.41 11.46; Cu -9.55 -0.59 -7.28; Cu -9.57 0.61 7.29; Cu 7.63 1.15 9.35; Cu 7.65 -1.14 -9.35; Cu 1.43 -4.01 11.37; Cu 4.30 0.79 -11.39; Cu -2.85 3.27 -11.42; Cu 4.26 -0.73 11.43; Cu -4.30 -0.86 -11.41; Cu -1.42 -4.17 -11.41; Cu 2.89 -3.33 -11.41; Cu -4.33 0.88 11.44; Cu -1.40 4.21 11.44; Cu 2.86 3.38 11.46; Cu -8.11 -0.31 -9.34; Cu -8.14 0.34 9.34; Cu 4.77 1.79 11.37; Cu -4.77 1.62 -11.41; Cu 4.80 -1.69 -11.39; Cu 0.96 -5.00 -11.39; Cu -3.80 -3.33 -11.41; Cu -4.74 -1.59 11.44; Cu 0.92 5.06 11.43; Cu -3.83 3.38 11.46; Cu 6.62 0.03 11.39; Cu -6.17 2.50 11.39; Cu -6.68 -0.02 -11.39; Cu 6.70 -0.02 -11.40; Cu -6.19 -2.52 -11.42; Cu -6.76 0.03 11.39; Cu -0.42 -1.36 -13.44; Cu -1.00 1.11 -13.44; Cu 1.43 0.27 -13.49; Cu 7.21 2.50 11.39; Cu -2.85 -0.65 -13.42; Cu 1.01 2.72 -13.49; Cu 1.92 -2.24 -13.51; Cu 3.84 -0.65 -13.42; Cu 3.33 1.87 -13.48; Cu -3.36 1.87 -13.48; Cu -2.33 -3.07 -13.49; Cu -1.42 3.55 -13.51; Cu -0.01 -3.92 -13.48; Cu -8.58 -1.69 -11.39; Cu 2.34 -4.68 -13.44; Cu -5.26 0.27 -13.49; Cu -4.76 -2.24 -13.51; Cu 4.36 -3.07 -13.49; Cu 9.07 -0.86 -11.41; Cu 9.05 0.88 11.44; Cu 5.68 1.11 -13.44; Cu -1.92 -5.53 -13.49; Cu 6.27 -1.36 -13.44; Cu -7.11 -1.36 -13.44; Cu -9.54 -0.65 -13.42"}, "run_times": ["relaxations with the learned potential PET-MAD, which propose the guest's sites, 4 runs (108 to 273 atoms): 211 to 1,349 s each on 16 vCPUs (AMD EPYC).", "r²SCAN relaxation, 5 runs (108 to 109 atoms): 95 to 264 s each on 8 vCPUs (AMD EPYC).", "r²SCAN single point, with a search for lower electronic states, in the DFT code (108 atoms): 354 s on 16 vCPUs (AMD EPYC).", "r²SCAN single point, with a search for lower electronic states, in the DFT code, 2 runs (109 to 273 atoms): 45 to 140 s each on one H200.", "r²SCAN single point, with a search for lower electronic states, in the DFT code, 11 runs (108 to 274 atoms): 37 to 121 s each on one H100.", "PBEsol stresses of the perfect crystal, for its lattice, in the DFT code (1 atoms): 4 s on 16 vCPUs (AMD EPYC).", "PBEsol single point, with a search for lower electronic states, in the DFT code, 2 runs (108 to 109 atoms): 319 to 553 s each on 8 vCPUs (AMD EPYC).", "RPBE stresses of the perfect crystal, for its lattice, in the DFT code (1 atoms): 5 s on 16 vCPUs (AMD EPYC).", "RPBE single point, with a search for lower electronic states, in the DFT code, 2 runs (108 to 109 atoms): 466 to 573 s each on 8 vCPUs (AMD EPYC).", "r²SCAN relaxation, 5 runs (273 to 274 atoms): 374 to 1,149 s each on 32 vCPUs (Intel Xeon, Intel Xeon 6975P-C).", "r²SCAN relaxation, 21 runs (272 to 274 atoms): 17 to 37 s each on one H100.", "r²SCAN single point, with a search for lower electronic states, in the DFT code (273 atoms): 1,447 s on 32 vCPUs (Intel Xeon).", "PBEsol single point, with a search for lower electronic states, in the DFT code, 3 runs (274 atoms): 52 to 65 s each on one H100.", "PBEsol single point, with a search for lower electronic states, in the DFT code, 2 runs (273 atoms): 43 to 69 s each on one H200.", "RPBE single point, with a search for lower electronic states, in the DFT code, 3 runs (274 atoms): 59 to 65 s each on one H100.", "RPBE single point, with a search for lower electronic states, in the DFT code, 2 runs (273 atoms): 49 to 71 s each on one H200.", "r²SCAN relaxation (273 atoms): 20 s on one H200."]}